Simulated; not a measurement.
{"formula": "CaAu2Al4Si", "space_group": "P4/nmm", "property": "Bader charges", "method": {"name": "r²SCAN, with Bader's analysis of the density", "program": "our DFT code", "known_error": "In our tests on over 100 crystals, our DFT code's and VASP's mean charges of an element differed by 0.01 e in the median, and by about 0.3 e at most, in perchlorates, where our DFT code's match a calculation with all the electrons."}, "notes": ["Sites are numbered by element in the order of the structure's list, and are given only where an element's atoms differ by 0.05 e or more.", "A Bader charge is not an oxidation state: in a salt it's usually smaller, and in an alloy it also counts how the atoms share the space.", "Our own script averages the atoms' charges, and gives any maximum of the density on a bond between two like atoms of a non-metal or metalloid to those atoms.", "Electrons between the atoms, as in an electride, count as an atom's unless the density has a maximum there.", "The values leave out spin–orbit coupling."], "structure": {"origin_choice": 2, "cell": {"a": 5.989, "c": 8.385}, "sites": [["Ca", "2a", 0.75, 0.25, 0], ["Au", "2b", 0.75, 0.25, 0.5], ["Au", "2c", 0.25, 0.25, 0.1459], ["Al", "8j", 0.0012, 0.0012, 0.3215], ["Si", "2c", 0.25, 0.25, 0.8539]], "relaxed_in": "r²SCAN", "starting_structure": "a guess, made by putting other elements into another crystal's structure, and relaxing or resizing it with learned potentials"}, "values": {"mean_charges_e": {"Ca": 1.42, "Au": -3.29, "Al": 1.77, "Si": -1.92}, "charges_of_unlike_sites_e": {"Au1": -3.76, "Au2": -2.82}, "mean_basin_volumes_Å3": {"Ca": 13.9, "Au": 36.6, "Al": 8.4, "Si": 29.7}}, "ground_state": {"method": "r²SCAN", "program": "our DFT code", "energy_above_hull_meV_per_atom": 0, "magnetic_order": "none"}, "run_times": {"this_property": ["Our DFT code, r²SCAN single point with Bader charges (16 atoms, 294 k-points): 41 s on 4 vCPUs (AMD EPYC)."]}}